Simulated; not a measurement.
{"formula": "Ni6SnS2", "space_group": "I4mm", "property": "plasma frequency and Fermi velocity", "method": {"name": "r²SCAN", "program": "The DFT code and BoltzTraP2 26.3.1", "known_error": "In our tests on 28 metals, its plasma frequencies missed the measured ones by 13% in the median and were mostly too high, most of all in the magnets Fe and FeSn, at 1.7 and 2.6 times the measured."}, "notes": ["BoltzTraP2 interpolated the bands from 5772 irreducible k-points. The sums over the Fermi surface are at 300 K, without spin–orbit coupling. The plasma frequency is Drude's, unscreened. All electrons are taken to have one mean free path λ, which isn't calculated. Correlations that make electrons heavier are left out.", "These are the figures of the magnetic order that is given, and can change much with that order."], "caution": "The crystal's structure or ground state is in some doubt; see the notes after the results.", "structure": {"cell": {"a": 3.609, "c": 18.043}, "sites": [["Ni", "2a", 0, 0, 0], ["Ni", "2a", 0, 0, 0.2915], ["Ni", "4b", 0, 0.5, 0.1056], ["Ni", "4b", 0, 0.5, 0.3928], ["Sn", "2a", 0, 0, 0.4984], ["S", "2a", 0, 0, 0.1745], ["S", "2a", 0, 0, 0.8182]], "relaxed_in": "r²SCAN", "starting_structure": "a guess, made by putting other elements into another crystal's structure, and relaxing or resizing it with learned potentials"}, "values": {"plasma_frequency_eV": 2.43, "rms_fermi_velocity_1e5_m_per_s": 2.31, "resistivity_times_mean_free_path_1e-16_ohm_m2": 20.8, "lowest_plasma_frequency_eV": 1.31, "highest_plasma_frequency_eV": 2.83, "resistivity_times_mean_free_path_along_best_axis_1e-16_ohm_m2": 15.5, "resistivity_times_mean_free_path_along_worst_axis_1e-16_ohm_m2": 67.6, "spin_polarisation_of_current_percent": 14}, "ground_state": {"method": "r²SCAN", "program": "dft", "energy_above_hull_meV_per_atom": 41, "magnetic_order": "ferrimagnetic", "kind_of_order_is_decided_in_this_method": false}, "notes_on_the_results": {"notes": ["The plasma frequency is 2.83 eV in the ab plane and 1.31 along c, with a root mean square of 2.43.", "The resistivity times λ is 15.5 × 10⁻¹⁶ Ω m² in the ab plane and 67.6 along c, with a harmonic mean of 20.8.", "The mean plasma frequency is 1.83 eV for the majority spin and 1.60 eV for the minority spin, which add in squares. In these sums the two spins have 0.34 and 0.21 states per eV and atom, with root-mean-square velocities of 2.22 and 2.46 × 10⁵ m/s. With one relaxation time, the current's spin polarisation is 14%, in favour of the majority spin.", "The remaining notes are on the crystal's structure and ground state.", "The magnetic order is undecided, since the lowest states are too close to rank with confidence. DFT often gives a metal weak moments that the real one lacks, so this one's may not be real."]}, "run_times": {"this_property": ["r²SCAN single point with band energies, 32 runs (18 atoms, 400 k-points, spin-polarised): from 1.8 min (bands at 112 k-points) to 4.4 min (bands at 340 k-points) on 16 vCPUs (AMD EPYC), summing to 93 min.", "BoltzTraP2, band interpolation and Boltzmann transport, 4 runs (18 atoms): from 4 s (19 bands, 112 irreducible k-points) to 28 s (20 bands, 2,018 irreducible k-points) on 4 vCPUs (AMD EPYC), summing to 45 s.", "BoltzTraP2, band interpolation and Boltzmann transport (18 atoms, 20 bands, 5,772 irreducible k-points): 81 s on 32 vCPUs (Intel Xeon).", "Together these used 26 vCPU-hours."]}}